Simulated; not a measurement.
{"formula": "La6MnSn2S14", "space_group": "P3", "property": "orbital make-up of the electronic states", "method": {"name": "r²SCAN, with Löwdin's projections of the states", "program": "our DFT code", "known_error": "In our tests on 61 crystals, our DFT code and VASP agreed within 0.05 eV on a centre and 1 point on a share nine times in ten, but another choice of orbitals often changes a share by 10 to 60% of itself, and typically moves a centre by 0.1 eV, or by 0.3 for an early metal's d and 0.7 for a metal's p."}, "notes": ["Our DFT code projects the states on free atoms' orbitals, made orthogonal by Löwdin's method, and our own script averages over energy, so counts and shares are approximate.", "A shell's centre is the mean energy of the middle 80% of its filled states, over all its element's atoms, and its marks are the means around their 10% and 90% points. Its count includes its share of the bonds, so a formally empty shell has one too.", "Energies are from the valence-band top, and states are counted down to −12 eV, or −17 for La 5d, Sn 5s, Sn 5p and S 3p. A shell may have gaps between its marks, so its centre is a mean and needn't be a level. Weight in a distant band can pull a mark far out, and the centre too.", "The shares of the highest filled and the lowest empty state are means over any states that are degenerate with them. Those within 0.3 eV can differ, since a flatter band nearby can outweigh that state.", "The rest of the states lies in shells that aren't named, such as most elements' outer s, or in no orbital, as between the atoms. Most metals' empty p shells aren't projected on, so their neighbours' counts and shares take in part of that weight.", "The d shell of La is wide enough to take in part of the neighbours' states, so its weight in the filled states can be too high.", "The f shell of La is empty in the free atom, so its count is mixed in from other states, and its weight in the filled states depends much on the projection.", "r²SCAN puts the empty f levels of La too low, so their share of the lowest empty states can be too high.", "These states are calculated without spin–orbit coupling, which would split Sn 5p.", "The remaining notes are on the crystal's structure and ground state.", "r²SCAN can choose the wrong magnetic order, or give one to a crystal that really has none."], "caution": "The crystal's structure or ground state is in some doubt; see the notes after the results.", "values": {"filled_shells": {"La 5d": {"electrons_per_atom": 1.7, "centre_eV": null, "lower_mark_eV": null, "upper_mark_eV": -1.5}, "La 4f": {"electrons_per_atom": 0.2, "centre_eV": -1.88, "lower_mark_eV": -4.2, "upper_mark_eV": -0.8}, "Mn 3d": {"electrons_per_atom": 5.3, "centre_eV": -2.61, "lower_mark_eV": -3.7, "upper_mark_eV": -0.6}, "Sn 5s": {"electrons_per_atom": 1.1, "centre_eV": -8.86, "lower_mark_eV": -13.6, "upper_mark_eV": -5.9}, "Sn 5p": {"electrons_per_atom": 2.0, "centre_eV": null, "lower_mark_eV": null, "upper_mark_eV": -2.7}, "S 3p": {"electrons_per_atom": 4.7, "centre_eV": -2.48, "lower_mark_eV": -4.5, "upper_mark_eV": -1.1}}, "shares_within_0.3_eV_of_the_valence_band_top_percent": {"S 3p": 61, "Mn 3d": 28, "La 5d": 5, "La 4f": 3, "the rest": 3}, "shares_within_0.3_eV_of_the_conduction_band_bottom_percent": {"La 5d": 30, "S 3p": 20, "Sn 5s": 16, "La 4f": 14, "Mn 3d": 10, "Sn 5p": 1, "the rest": 8}, "shares_of_the_highest_filled_state_percent": {"S 3p": 63, "Mn 3d": 26, "La 5d": 5, "La 4f": 2, "the rest": 4}, "shares_of_the_lowest_empty_state_percent": {"La 5d": 32, "S 3p": 18, "Mn 3d": 16, "Sn 5s": 16, "La 4f": 10, "Sn 5p": 1, "the rest": 7}, "other_spins_edge_below_the_valence_band_top_eV": 0.54, "other_spins_edge_above_the_conduction_band_bottom_eV": 0.08, "top_and_bottom_have_opposite_spins": true}, "structure": {"cell": {"a": 10.364, "c": 6.049}, "sites": [["La", "3d", 0.1338, 0.3559, 0], ["La", "3d", 0.3574, 0.2248, 0.4959], ["Mn", "1a", 0, 0, 0.7218], ["Sn", "1b", "1/3", "2/3", 0.578], ["Sn", "1c", "2/3", "1/3", 0.0705], ["S", "1b", "1/3", "2/3", 0.189], ["S", "1c", "2/3", "1/3", 0.6822], ["S", "3d", 0.092, 0.2451, 0.484], ["S", "3d", 0.092, 0.5755, 0.7424], ["S", "3d", 0.2444, 0.1501, 0.9539], ["S", "3d", 0.5145, 0.0924, 0.2362]], "relaxed_in": "r²SCAN", "starting_structure": "a guess, made by putting other elements into another crystal's structure, and relaxing or resizing it with learned potentials"}, "ground_state": {"method": "r²SCAN", "program": "our DFT code", "energy_above_hull_meV_per_atom": 0, "magnetic_order": "ferromagnetic", "kind_of_order_is_decided_in_this_method": false}, "notes_on_the_results": {"notes": ["Part of La 5d lies far down, among the s bands, which pull its lower mark down to −12.1 eV, and can pull its centre too, which comes out at −3.84 eV, so neither is given as a value.", "Part of Sn 5p lies far down, among the s bands, which pull its lower mark down to −12.8 eV, and can pull its centre too, which comes out at −6.36 eV, so neither is given as a value.", "The remaining notes are on the crystal's structure and ground state.", "The magnetic order is undecided, since the lowest states are too close to rank with confidence.", "The gap depends on the order: in r²SCAN and on the same k-points, another state, with opposed spins and no net moment, has a gap that is 0.14 eV wider.", "Without a U, the gap in r²SCAN of a compound with moments on an open d shell can be several times too narrow."]}, "run_times": {"this_property": ["Our DFT code, r²SCAN single point with density of states (23 atoms, 36 k-points, 441-point k-mesh for the density of states, spin-polarised): 2.5 min on 16 vCPUs (AMD EPYC)."]}}